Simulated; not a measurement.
{"subject": "a clean grain boundary", "material": "TiN (rock salt)", "boundary": "Σ27 (115)[1-10] symmetric tilt boundary", "method": "Plane-wave PAW DFT in our DFT code, at 0 K, without vibrations or spin–orbit coupling. The cell is a periodic bicrystal of 60 atoms, with two equivalent boundaries about 13 Å apart. r²SCAN relaxed its atoms (to 0.01 eV/Å, from a shaken start in place of the program's test for saddles) and its third vector, with the other two held at r²SCAN's bulk lattice. The boundary's energy is the bicrystal's excess over the perfect crystal, on the same k-points in the plane. The work of separation is the energy to part one boundary into two faces in 2 times its repeat, so it has no plastic work and no larger reconstruction. The faces are as the cut leaves them, and may keep part of the boundary. They may also be rough, or rebuild within that repeat as they relax. r²SCAN relaxed the faces on a coarser mesh, and their energy is on one as fine as the bicrystal's. Wherever its k-points in the plane aren't the bicrystal's, the work counts from a further single point of the bicrystal on them. The values in PBEsol and RPBE are single points on r²SCAN's structures, scaled evenly to each method's own bulk volume. The bicrystal's mesh has 150 k-points, a Gaussian smearing of 0.15 eV is extrapolated to none, and the smooth cutoff's middle is 510 eV in r²SCAN, 480 eV in PBEsol and 480 eV in RPBE. The search for lower electronic states was on for these energies.", "search": "Potentials only proposed the structures. 641 trials, many with annealing, varied the grains' slide and the boundary's number of atoms, in repeats of up to 2 coincidence cells, at the crystal's own composition. Most ran on the learned potential NEP89, and the learned potential PET-MAD ranked the best. The first two searches, which were independent, ended on the same energy. r²SCAN relaxed 4 candidates, and this is the lowest that ended soundly, or the simplest within 0.003 J/m² plus 0.7% of it. The cut is the weakest that the potential found in 429 trials, in the boundary's own repeat and a larger one. It tried flat and wavy cuts, and others from annealing which side each atom goes to, on a fitted count of broken bonds.", "lab_check": "Our energies of conducting compounds' boundaries have no lab check, as we found no usable measurement.", "our_tests": "These are of samples from all our crystals. Of 62 boundaries searched again, about three times as long and from other seeds, 4 fell by 3 to 5% in energy and no other by over 1%. In 30, grains 1.7 times as thick changed the energy by 1.3% on average (at most 6.5%), and the excess volume by 0.03 Å (10% of its mean). Relaxing 13 again, with no symmetry and the program's own tolerances and test for saddles, left 12 within 0.5%, while one grain of the other transformed. On six, VASP's r²SCAN was within 3% of our DFT code's in the work of separation, and in the energy within 4%, or 0.003 J/m² for a twin of 0.02.", "doubts": ["Its work of separation is an upper bound, as a larger repeat or a further search may find a weaker cut."], "geometry": {"relation": "The upper grain is the lower one turned by 180° about the boundary's normal.", "disorientation_deg": 31.6, "lower_grain's_directions": {"x": "[1-10]", "y": "[55-2]"}, "r²SCAN_lattice_constants_A": [4.232, 4.232, 4.232], "in_series": ["symmetric tilt about [1-10], at 31.6° (the tilt angle, which is 0° on (001))"]}, "boundary_energy_J_m2": {"r²SCAN": 2.491, "PBEsol": 2.642, "RPBE": 1.95}, "work_of_separation_J_m2": {"r²SCAN": 1.66, "PBEsol": 1.64, "RPBE": 1.13}, "r²SCAN_plain_faces": {"about": "r²SCAN relaxed the perfect crystal's slab, 14 Å thick or more and in its smallest repeat, at the flat cut on this plane that the potential found weakest. Where the grains' planes differ, it's the mean of their two slabs. They weren't rebuilt, and here lie well above the faces that the boundary's own cut leaves. The work to those faces is the work of that cleaving less the boundary's energy.", "work_of_cleaving_the_perfect_crystal_J_m2": 4.43, "work_of_separation_to_those_faces_J_m2": 1.94}, "r²SCAN_form": {"about": "A bond joins unlike atoms within 2.64 Å, so any between like atoms go uncounted. An atom is disturbed if its nearest shells, of twelve or more atoms, lie, as a root mean square, over a tenth of the shortest bond from their places in either grain. A hole's radius is the distance from its middle to the nearest nucleus. Counts are for one boundary.", "repeat_in_coincidence_cells": 1, "repeat's_area_A2": 23.3, "the_boundary's_plane_is": "no mirror or glide plane", "disturbed_atoms_per_nm2": 51.6, "net_bonds_missing_per_nm2": 21.5, "bonds_cut_in_separation_per_nm2": 12.9, "shortest_distances_A": {"bicrystal": {"N–N": 2.82, "N–Ti": 1.87, "Ti–Ti": 2.86}, "bulk": {"N–N": 2.99, "N–Ti": 2.12, "Ti–Ti": 2.99}}, "roomiest_hole's_radius_A": {"bicrystal": 2.54, "bulk": 1.83}}, "r²SCAN_sites": {"about": "The 12 most disturbed of the boundary's unlike sites, and then the bulk's.", "columns": ["element", "height_over_the_boundary_A", "in_each_repeat", "bonds", "shortest_bond_A", "mean_bond_A", "voronoi_volume_A3", "bader_charge_e"], "rows": [["Ti", -0.51, 1, 4, 1.87, 2.0, 12.8, 1.59], ["N", 1.36, 1, 4, 1.87, 1.99, 13.2, -1.58], ["Ti", 2.56, 1, 5, 1.98, 2.07, 12.6, 1.86], ["N", -1.54, 1, 5, 2.07, 2.1, 14.4, -1.78], ["Ti", -1.31, 1, 5, 2.0, 2.09, 11.4, 1.81], ["Ti", 1.67, 1, 6, 2.06, 2.13, 9.8, 1.9], ["N", 1.97, 1, 5, 2.1, 2.12, 12.8, -1.78], ["N", -0.72, 1, 6, 2.02, 2.16, 10.4, -1.82], ["Ti", -2.05, 1, 5, 2.04, 2.1, 12.3, 1.64], ["N", 2.86, 1, 5, 2.08, 2.09, 12.7, -1.72], ["Ti", 3.15, 1, 6, 1.94, 2.11, 9.3, 1.94], ["N", -2.43, 1, 6, 2.07, 2.11, 9.4, -1.91], ["Ti", "bulk", null, 6, 2.12, 2.12, 9.5, 1.83], ["N", "bulk", null, 6, 2.12, 2.12, 9.5, -1.83]]}, "r²SCAN_other_forms": [{"repeat_in_coincidence_cells": 1, "boundary_energy_J_m2": 2.525, "excess_volume_A3_per_A2": 0.63}, {"repeat_in_coincidence_cells": 2, "boundary_energy_J_m2": 2.622, "excess_volume_A3_per_A2": 1.32}], "r²SCAN_structure": {"about": "The relaxed bicrystal, in Cartesian Å. One boundary lies at z = 13.40, and the other at about 0.", "cell": [[2.993, 0.0, 0.0], [1.496, 7.775, 0.0], [0.0, 0.0, 26.802]], "atoms": ["N 2.24 2.52 1.36", "Ti 3.74 3.93 1.67", "N 2.24 5.37 1.97", "Ti 3.74 6.71 2.56", "N 0.75 0.36 2.86", "Ti 2.24 1.78 3.15", "N 0.75 3.27 3.63", "Ti 2.24 4.70 4.06", "N 3.74 6.15 4.46", "Ti 2.24 7.60 4.92", "N 2.24 1.25 5.28", "Ti 0.75 2.69 5.65", "N 2.24 4.12 6.11", "Ti 3.74 5.57 6.46", "N 2.24 7.00 6.93", "Ti 2.24 0.67 7.33", "N 0.75 2.12 7.70", "Ti 2.24 3.54 8.16", "N 3.74 5.00 8.52", "Ti 2.24 6.43 8.97", "N 2.24 0.10 9.38", "Ti 0.75 1.55 9.73", "N 2.24 2.98 10.19", "Ti 3.74 4.45 10.55", "N 2.24 5.89 10.97", "Ti 3.74 7.39 11.35", "N 0.75 0.95 11.86", "Ti 2.24 2.38 12.09", "N 0.75 3.79 12.69", "Ti 2.24 5.14 12.90", "N 2.24 5.25 14.76", "Ti 0.75 3.85 15.07", "N 2.24 2.41 15.37", "Ti 0.75 1.06 15.96", "N 3.74 7.41 16.26", "Ti 2.24 6.00 16.55", "N 3.74 4.50 17.03", "Ti 2.24 3.08 17.46", "N 0.75 1.62 17.86", "Ti 2.24 0.17 18.32", "N 2.24 6.53 18.68", "Ti 3.74 5.08 19.05", "N 2.24 3.65 19.51", "Ti 0.75 2.20 19.87", "N 2.24 0.77 20.33", "Ti 2.24 7.10 20.73", "N 3.74 5.65 21.10", "Ti 2.24 4.24 21.56", "N 0.75 2.78 21.92", "Ti 2.24 1.35 22.37", "N 2.24 7.68 22.78", "Ti 3.74 6.23 23.13", "N 2.24 4.80 23.59", "Ti 0.75 3.32 23.95", "N 2.24 1.89 24.37", "Ti 0.75 0.39 24.76", "N 3.74 6.83 25.26", "Ti 2.24 5.40 25.50", "N 3.74 3.99 26.09", "Ti 2.24 2.64 26.30"]}, "run_times": ["search for the boundary's low forms, on the learned potential NEP89 (in LAMMPS) and the learned potential PET-MAD, 2 runs: 290 to 373 s each on 16 vCPUs (Intel Xeon).", "r²SCAN relaxation of the bulk, in our DFT code (2 atoms): 16 s on 16 vCPUs (AMD EPYC).", "r²SCAN relaxation of one form of the boundary, with single points of it and of the perfect crystal, in our DFT code, 4 runs (60 to 124 atoms): 136 to 439 s each on 16 vCPUs (AMD EPYC).", "r²SCAN single points of the bicrystal and the perfect crystal, in our DFT code, 2 runs (60 atoms): 381 to 526 s each on 16 vCPUs (AMD EPYC).", "search for the weakest cut, on the learned potential PET-MAD, 2 runs (60 to 120 atoms): 47 to 77 s each on 16 vCPUs (AMD EPYC).", "r²SCAN relaxation and single point of the cleaved cell, in our DFT code, 3 runs (36 to 60 atoms): 1,227 to 2,005 s each on 16 vCPUs (AMD EPYC, Intel Xeon).", "search for the weakest cut, by annealing on broken bonds and then on the learned potential PET-MAD, 2 runs (60 to 120 atoms): 91 to 119 s each on 16 vCPUs (Intel Xeon).", "r²SCAN relaxation and single point of the cleaved cell, in our DFT code (120 atoms): 105 s on one H100.", "r²SCAN single point of the bicrystal, on the k-points of its wider cleaved cell, in our DFT code (60 atoms): 34 s on one H100.", "PBEsol relaxation of the bulk, in our DFT code (2 atoms): 14 s on 16 vCPUs (AMD EPYC).", "PBEsol single points of the bicrystal and the perfect crystal, in our DFT code (60 atoms): 237 s on 16 vCPUs (AMD EPYC).", "PBEsol single point of the cleaved cell, in our DFT code (120 atoms): 29 s on one H100.", "PBEsol single point of the bicrystal, on the k-points of its wider cleaved cell, in our DFT code (60 atoms): 28 s on one H100.", "RPBE relaxation of the bulk, in our DFT code (2 atoms): 17 s on 16 vCPUs (AMD EPYC).", "RPBE single points of the bicrystal and the perfect crystal, in our DFT code (60 atoms): 238 s on 16 vCPUs (AMD EPYC).", "RPBE single point of the cleaved cell, in our DFT code (120 atoms): 39 s on one H100.", "RPBE single point of the bicrystal, on the k-points of its wider cleaved cell, in our DFT code (60 atoms): 23 s on one H100.", "r²SCAN single points of the bicrystal and the perfect crystal, in our DFT code (124 atoms): 774 s on 32 vCPUs (AMD EPYC).", "search for the perfect crystal's weakest flat cut, on the learned potential PET-MAD (36 atoms): 22 s on 8 vCPUs (AMD EPYC)."]}